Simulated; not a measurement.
{"formula": "Sr2BiCmO6", "space_group": "P2_1/c", "property": "orbital make-up of the electronic states", "method": {"name": "r²SCAN, with Löwdin's projections of the states", "program": "our DFT code", "known_error": "In our tests on 61 crystals, our DFT code and VASP agreed within 0.05 eV on a centre and 1 point on a share nine times in ten, but another choice of orbitals often changes a share by 10 to 60% of itself, and typically moves a centre by 0.1 eV, or by 0.3 for an early metal's d and 0.7 for a metal's p."}, "notes": ["Our DFT code projects the states on free atoms' orbitals, made orthogonal by Löwdin's method, and our own script averages over energy, so counts and shares are approximate.", "A shell's centre is the mean energy of the middle 80% of its filled states, over all its element's atoms, and its marks are the means around their 10% and 90% points. Its count includes its share of the bonds, so a formally empty shell has one too.", "What a shell has below the lowest energy that is counted, as in the 2s bands of N, O and F, is left out, so its count can be short.", "Energies are from the valence-band top, and states are counted down to −12 eV, or −17 for Bi 6s. A shell may have gaps between its marks, so its centre is a mean and needn't be a level. Weight in a distant band can pull a mark far out, and the centre too.", "In reality the 5f states of Cm are much changed by spin–orbit coupling and by correlation, which are left out, so their figures are only a rough guide.", "The shares of the highest filled and the lowest empty state are means over any states that are degenerate with them. Those within 0.3 eV can differ, since a flatter band nearby can outweigh that state.", "The rest of the states lies in shells that aren't named, such as most elements' outer s, or in no orbital, as between the atoms. Most metals' empty p shells aren't projected on, so their neighbours' counts and shares take in part of that weight.", "The empty d shell of Sr is projected on for the shares, and not for the counts.", "The d shells of Sr and Cm are wide enough to take in part of the neighbours' states, so their weight in the filled states can be too high.", "These states are calculated without spin–orbit coupling, which would split Bi 6p.", "The remaining notes are on the crystal's structure and ground state.", "Nearly all the compounds of Cm from which the hull is built are copies of like elements' compounds, so a missing competing phase is likelier than usual.", "The ground state's band edges weren't searched for again with spin–orbit coupling, so its gap with that may be too wide. The ground state's two gaps alone don't show whether spin–orbit coupling has inverted the bands.", "The gap in r²SCAN is typically 20 to 30% too narrow, by our tests.", "With spin–orbit coupling a gap in r²SCAN is usually too narrow, unless the bands are inverted, so it needn't be nearer the real one than the gap without.", "r²SCAN can choose the wrong magnetic order, or give one to a crystal that really has none."], "values": {"filled_shells": {"Bi 6s": {"electrons_per_atom": 1.0, "centre_eV": -9.32, "lower_mark_eV": -10.1, "upper_mark_eV": -8.3}, "Bi 6p": {"electrons_per_atom": 1.1, "centre_eV": -4.72, "lower_mark_eV": -5.1, "upper_mark_eV": -3.8}, "Cm 6d": {"electrons_per_atom": 1.3, "centre_eV": -3.24, "lower_mark_eV": -4.9, "upper_mark_eV": -2.2}, "Cm 5f": {"electrons_per_atom": 7.1, "centre_eV": -1.02, "lower_mark_eV": -2.6, "upper_mark_eV": -0.3}, "O 2p": {"electrons_per_atom": 5.0, "centre_eV": -2.64, "lower_mark_eV": -4.7, "upper_mark_eV": -1.5}}, "shares_within_0.3_eV_of_the_valence_band_top_percent": {"Cm 5f": 63, "O 2p": 32, "Sr 4d": 1, "Bi 6p": 1, "Bi 6s": 1, "the rest": 2}, "shares_within_0.3_eV_of_the_conduction_band_bottom_percent": {"O 2p": 44, "Bi 6s": 29, "Cm 6d": 10, "Cm 5f": 2, "Sr 4d": 2, "the rest": 13}, "shares_of_the_highest_filled_state_percent": {"Cm 5f": 58, "O 2p": 39, "Sr 4d": 1, "the rest": 2}, "shares_of_the_lowest_empty_state_percent": {"O 2p": 41, "Bi 6s": 32, "Cm 6d": 16, "Sr 4d": 3, "the rest": 8}}, "structure": {"cell": {"a": 5.948, "b": 6.106, "c": 10.353, "beta": 124.84}, "sites": [["Sr", "4e", 0.2374, 0.0472, 0.7503], ["Bi", "2a", 0, 0, 0], ["Cm", "2d", 0.5, 0, 0.5], ["O", "4e", 0.1339, 0.2154, 0.4442], ["O", "4e", 0.2346, 0.6942, 0.449], ["O", "4e", 0.338, 0.0388, 0.2378]], "relaxed_in": "r²SCAN", "starting_structure": "a guess, made by putting other elements into another crystal's structure, with its cell estimated from like compounds, by learned potentials and a fit to DFT's volumes"}, "ground_state": {"method": "r²SCAN", "program": "our DFT code", "energy_above_hull_meV_per_atom": 0, "magnetic_order": "antiferromagnetic"}, "run_times": {"this_property": ["Our DFT code, r²SCAN single point with density of states, 2 runs (40 atoms, 3×3×3 k-mesh, 7×7×7 k-mesh for the density of states, spin-polarised): 2.7 to 3.0 min each on 16 vCPUs (AMD EPYC).", "Of these, the runs added for the analysis of the shells (methods run: r²SCAN) used 44 vCPU-minutes.", "Of these, the runs added for the analysis of the band edges (methods run: r²SCAN) used 48 vCPU-minutes.", "A calculation may also rest on runs that weren't added for it."]}}